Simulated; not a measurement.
{"series": "Thermal ALD from Ti(CH3CH(CH3)O)4 and SiH3CH3", "what_changes": "the film or its face", "about": "These values are gathered from the members' own records, and the series may have further members that aren't given here. A pair of members is compared in the methods that have both. The methods disagree on it if two put it in opposite orders, each by more than any stated margin, and it's otherwise too close to tell if one is within that margin. Signs are counted likewise. A percentage is null where the mean size is within the margin. Agreement between methods doesn't show that they're right.", "quantities": [{"quantity": "the lowest temperature at which the precursor by itself goes on depositing its metal, or a carbide, nitride, oxide or phosphide of it, in K", "methods_and_checks": ["Our own mean-field simulations of thermal ALD on one face of the film, every 25 °C from 50 to 650 °C, with rate constants from plane-wave DFT: rev-vdW-DF2's structures and vibrations, and each functional's single points. Doses are 10 Pa of the precursor for 2 s and 100 Pa of each co-reactant for 10 s. optB88-vdW is close kin to rev-vdW-DF2, and RPBE has no dispersion, which can give a molecule a false barrier to landing. The model has only the film's own surface and buries free carbon only where a quantity says so, so it can miss the decomposition that ends a real window. It assumes that by-products never return, so that an uphill cycle can run, that a dose of Si or B limits itself, and that just one layer of a compound film can react in a cycle, and mixes freely. It also assumes that H and a co-reactant's own species don't crowd the precursor's, though in DFT's layers they do. Many windows rest on that, so a note gives rev-vdW-DF2's value with shared crowding where it differs. Each cycle has its own list of steps, whose choice can change a carbon-bearing precursor's growth hundreds of times, and decide whether there is any. A full layer can jam, since a step's products need their whole size in it, which can give a false lack of growth. Growth can be very sensitive to those sizes: making one residue 7% smaller cut one cycle's a hundredfold, and giving fragments that differ only in H their own sizes, in place of one, moved some onsets by over 200 K, in several functionals alike. Growth counts as the film's where it's near its composition, the precursor doesn't go on depositing with its residues, and no one foreign solid stays favoured, with over one atom a nm² of its foreign elements on the face, through all the doses (in unlimited growth, the precursor's) of the last cycle, or of most of the last ones where they swing. One usually is after some dose, so a real film may be impure. Growth doesn't count as self-limited where a longer dose of the precursor, or of a co-reactant with Al or Zn, was found to raise the deposit steeply, to several layers. All four functionals put every checked deposition from a halide, a carbonyl or RuO4 too far uphill, by about half of its enthalpy's mean size, so a lack of growth, or etching, may be false even where they agree. This model missed our pass mark against published processes (70% of each outcome right, and temperatures within 50 K, better than guessing their median and 75% in order). So did an earlier version, whose cases guided its changes. It ran at its own doses, on flat faces, and is fitted to no case, but wasn't built blind to any. Growth counted, self-limited or not, at any temperature that the paper tried, unless one foreign solid stayed favoured. The figures are rev-vdW-DF2's. Its new cases are too few for a pass. Of 6 processes that grew the metal, it grew it in 3, but all of those are just old cases with one more dose. In 6 that grew an oxide or a nitride, it grew no metal, but nothing else either. For 7 precursors, its temperatures of decomposition were a mean 219 K from the published ones (42% of the absolute temperature; +162 K with its sign), or 120 K (23%; +40 K) if their carbon can become graphite, against 85 K for guessing their median. Many of the published ones are only upper bounds, and one is disputed. On the old cases, which are no test of the changes, it grew the metal in 19 of the 24 that did (RPBE in 4, and rev-vdW-DF2 in 2 if every adsorbate crowds every other), and wrongly in 3 of the 11 that didn't. It was off by 78 K (16%; +58 K) in 18 lowest reported temperatures of growth, against 47 K for guessing, and by 267 K (50%; +255 K) in 8 of decomposition, or 126 K (24%; +37 K) with graphite, against 86 K. Temperatures outside 50 to 650 °C count as those ends, and without graphite 9 of the 15 precursors didn't decompose below 650 °C. Most of the processes that grew the metal burn the ligands of Ru, Rh or Ir, and none confirms the model's growth from a chloride, or of a silicide or an aluminide. The model also missed our pass mark on published processes for Co, Cu, Ni, Pt, W and four nitrides, with no silicide or aluminide among them. They were listed beforehand, but the model was then changed after runs on closely related cycles, and a few weren't calculated. In rev-vdW-DF2 it grew the metal in 13 of 15 that did (7 if every adsorbate crowds every other, and 4 in RPBE), though two of those were only a Cu precursor's own decomposition. The count stayed at 13 until more of nitrogen's steps were added, which made it 14, but that came after these results had been seen, so the gain is no test. It grew the metal in just 2 of 12 more that had been set aside as poorer tests. It grew a conducting nitride in 2 of 10 that did, and only from 450 °C. Of 28 that gave an oxide, another nitride or nothing, it wrongly grew the conductor in 11 (4 with that crowding), and nothing in 14. With O₂ or O₃ as the only co-reactant, all 12 processes of Co, Cu, Ni and W really gave oxides, but it gave the metal in 7. It was off by a mean 122 K (23% of the absolute temperature; +89 K with its sign) in 11 lowest reported temperatures of growth, most of all on the nitrides, against 79 K for guessing their median. In 11 temperatures of decomposition, many only bounds and none on Cu or Ni, it was off by 264 K (51%; +264 K), or 135 K (26%; +84 K) with graphite, against 66 K. Those figures count as 650 °C the 2 that didn't grow below that, and the 7 that didn't decompose (1 with graphite)."], "members": [{"member": "C49-TiSi₂(021)", "note": "No temperature can be given in RPBE. With shared crowding, 648 K. Any metal from the precursor by itself grows at this compound face's rates, though it would soon cover the face, so such growth may be false. The precursor's carbon has no sink in the model's main runs, so any that stays shuts the face, and limits the growth by assumption. A lack of deposition by the precursor alone, or a window's upper end, is therefore no sign that it's stable. In the other limit, if its carbon can also become graphite with no barrier, which may be too easy, the precursor alone first goes on depositing at 200 °C in rev-vdW-DF2. Only bare C atoms and chains become graphite, so any other fragments can jam the face, and delay that by over 100 K.", "rev-vdW-DF2": 598.0, "r²SCAN+rVV10": 648.0, "optB88-vdW": 698.0}, {"member": "C54-TiSi₂(111)", "note": "No temperature can be given in rev-vdW-DF2, r²SCAN+rVV10, optB88-vdW and RPBE. The precursor's carbon has no sink in the model's main runs, so any that stays shuts the face, and limits the growth by assumption. A lack of deposition by the precursor alone, or a window's upper end, is therefore no sign that it's stable. In the other limit, if its carbon can also become graphite with no barrier, which may be too easy, the precursor alone first goes on depositing at 650 °C in rev-vdW-DF2. Only bare C atoms and chains become graphite, so any other fragments can jam the face, and delay that by over 100 K. Near or below the simulated amounts of O*, DFT's layers rebuild the face or react, so their saturation is unsure, and a real face may go on reacting."}, {"member": "C54-TiSi₂(131)", "note": "No temperature can be given in rev-vdW-DF2 and r²SCAN+rVV10. With shared crowding, 823 K. Any metal from the precursor by itself grows at this compound face's rates, though it would soon cover the face, so such growth may be false. The precursor's carbon has no sink in the model's main runs, so any that stays shuts the face, and limits the growth by assumption. A lack of deposition by the precursor alone, or a window's upper end, is therefore no sign that it's stable. In the other limit, if its carbon can also become graphite with no barrier, which may be too easy, the precursor alone first goes on depositing at 300 °C in rev-vdW-DF2. Only bare C atoms and chains become graphite, so any other fragments can jam the face, and delay that by over 100 K.", "optB88-vdW": 898.0, "RPBE": 573.0}, {"member": "Ti₅Si₃(0001)", "note": "No temperature can be given in rev-vdW-DF2, r²SCAN+rVV10, optB88-vdW and RPBE. The precursor's carbon has no sink in the model's main runs, so any that stays shuts the face, and limits the growth by assumption. A lack of deposition by the precursor alone, or a window's upper end, is therefore no sign that it's stable. In the other limit, if its carbon can also become graphite with no barrier, which may be too easy, the precursor alone still stops up to 650 °C in rev-vdW-DF2. Other residues, or fragments that don't reach bare C, can still shut the face, so that is no sign of stability either. Near or below the simulated amounts of C*, DFT's layers rebuild the face or react, so their saturation is unsure, and a real face may go on reacting."}]}, {"quantity": "the lowest temperature at which one dose of the precursor by itself leaves a C atom a nm² in broken ligands, in K", "methods_and_checks": ["Our own mean-field simulations of thermal ALD on one face of the film, every 25 °C from 50 to 650 °C, with rate constants from plane-wave DFT: rev-vdW-DF2's structures and vibrations, and each functional's single points. Doses are 10 Pa of the precursor for 2 s and 100 Pa of each co-reactant for 10 s. optB88-vdW is close kin to rev-vdW-DF2, and RPBE has no dispersion, which can give a molecule a false barrier to landing. The model has only the film's own surface and buries free carbon only where a quantity says so, so it can miss the decomposition that ends a real window. It assumes that by-products never return, so that an uphill cycle can run, that a dose of Si or B limits itself, and that just one layer of a compound film can react in a cycle, and mixes freely. It also assumes that H and a co-reactant's own species don't crowd the precursor's, though in DFT's layers they do. Many windows rest on that, so a note gives rev-vdW-DF2's value with shared crowding where it differs. Each cycle has its own list of steps, whose choice can change a carbon-bearing precursor's growth hundreds of times, and decide whether there is any. A full layer can jam, since a step's products need their whole size in it, which can give a false lack of growth. Growth can be very sensitive to those sizes: making one residue 7% smaller cut one cycle's a hundredfold, and giving fragments that differ only in H their own sizes, in place of one, moved some onsets by over 200 K, in several functionals alike. Growth counts as the film's where it's near its composition, the precursor doesn't go on depositing with its residues, and no one foreign solid stays favoured, with over one atom a nm² of its foreign elements on the face, through all the doses (in unlimited growth, the precursor's) of the last cycle, or of most of the last ones where they swing. One usually is after some dose, so a real film may be impure. Growth doesn't count as self-limited where a longer dose of the precursor, or of a co-reactant with Al or Zn, was found to raise the deposit steeply, to several layers. All four functionals put every checked deposition from a halide, a carbonyl or RuO4 too far uphill, by about half of its enthalpy's mean size, so a lack of growth, or etching, may be false even where they agree. This model missed our pass mark against published processes (70% of each outcome right, and temperatures within 50 K, better than guessing their median and 75% in order). So did an earlier version, whose cases guided its changes. It ran at its own doses, on flat faces, and is fitted to no case, but wasn't built blind to any. Growth counted, self-limited or not, at any temperature that the paper tried, unless one foreign solid stayed favoured. The figures are rev-vdW-DF2's. Its new cases are too few for a pass. Of 6 processes that grew the metal, it grew it in 3, but all of those are just old cases with one more dose. In 6 that grew an oxide or a nitride, it grew no metal, but nothing else either. For 7 precursors, its temperatures of decomposition were a mean 219 K from the published ones (42% of the absolute temperature; +162 K with its sign), or 120 K (23%; +40 K) if their carbon can become graphite, against 85 K for guessing their median. Many of the published ones are only upper bounds, and one is disputed. On the old cases, which are no test of the changes, it grew the metal in 19 of the 24 that did (RPBE in 4, and rev-vdW-DF2 in 2 if every adsorbate crowds every other), and wrongly in 3 of the 11 that didn't. It was off by 78 K (16%; +58 K) in 18 lowest reported temperatures of growth, against 47 K for guessing, and by 267 K (50%; +255 K) in 8 of decomposition, or 126 K (24%; +37 K) with graphite, against 86 K. Temperatures outside 50 to 650 °C count as those ends, and without graphite 9 of the 15 precursors didn't decompose below 650 °C. Most of the processes that grew the metal burn the ligands of Ru, Rh or Ir, and none confirms the model's growth from a chloride, or of a silicide or an aluminide. The model also missed our pass mark on published processes for Co, Cu, Ni, Pt, W and four nitrides, with no silicide or aluminide among them. They were listed beforehand, but the model was then changed after runs on closely related cycles, and a few weren't calculated. In rev-vdW-DF2 it grew the metal in 13 of 15 that did (7 if every adsorbate crowds every other, and 4 in RPBE), though two of those were only a Cu precursor's own decomposition. The count stayed at 13 until more of nitrogen's steps were added, which made it 14, but that came after these results had been seen, so the gain is no test. It grew the metal in just 2 of 12 more that had been set aside as poorer tests. It grew a conducting nitride in 2 of 10 that did, and only from 450 °C. Of 28 that gave an oxide, another nitride or nothing, it wrongly grew the conductor in 11 (4 with that crowding), and nothing in 14. With O₂ or O₃ as the only co-reactant, all 12 processes of Co, Cu, Ni and W really gave oxides, but it gave the metal in 7. It was off by a mean 122 K (23% of the absolute temperature; +89 K with its sign) in 11 lowest reported temperatures of growth, most of all on the nitrides, against 79 K for guessing their median. In 11 temperatures of decomposition, many only bounds and none on Cu or Ni, it was off by 264 K (51%; +264 K), or 135 K (26%; +84 K) with graphite, against 66 K. Those figures count as 650 °C the 2 that didn't grow below that, and the 7 that didn't decompose (1 with graphite)."], "members": [{"member": "C49-TiSi₂(021)", "note": "None up to 923 K in RPBE. Any metal from the precursor by itself grows at this compound face's rates, though it would soon cover the face, so such growth may be false. The precursor's carbon has no sink in the model's main runs, so any that stays shuts the face, and limits the growth by assumption. A lack of deposition by the precursor alone, or a window's upper end, is therefore no sign that it's stable. In the other limit, if its carbon can also become graphite with no barrier, which may be too easy, the precursor alone first goes on depositing at 200 °C in rev-vdW-DF2. Only bare C atoms and chains become graphite, so any other fragments can jam the face, and delay that by over 100 K.", "rev-vdW-DF2": 398.0, "r²SCAN+rVV10": 448.0, "optB88-vdW": 448.0}, {"member": "C54-TiSi₂(111)", "note": "None up to 923 K in RPBE. With shared crowding, 398 K. The precursor's carbon has no sink in the model's main runs, so any that stays shuts the face, and limits the growth by assumption. A lack of deposition by the precursor alone, or a window's upper end, is therefore no sign that it's stable. In the other limit, if its carbon can also become graphite with no barrier, which may be too easy, the precursor alone first goes on depositing at 650 °C in rev-vdW-DF2. Only bare C atoms and chains become graphite, so any other fragments can jam the face, and delay that by over 100 K. Near or below the simulated amounts of O*, DFT's layers rebuild the face or react, so their saturation is unsure, and a real face may go on reacting.", "rev-vdW-DF2": 373.0, "r²SCAN+rVV10": 398.0, "optB88-vdW": 398.0}, {"member": "C54-TiSi₂(131)", "note": "Perhaps lower in rev-vdW-DF2, r²SCAN+rVV10 and optB88-vdW. With shared crowding, 498 K. Any metal from the precursor by itself grows at this compound face's rates, though it would soon cover the face, so such growth may be false. The precursor's carbon has no sink in the model's main runs, so any that stays shuts the face, and limits the growth by assumption. A lack of deposition by the precursor alone, or a window's upper end, is therefore no sign that it's stable. In the other limit, if its carbon can also become graphite with no barrier, which may be too easy, the precursor alone first goes on depositing at 300 °C in rev-vdW-DF2. Only bare C atoms and chains become graphite, so any other fragments can jam the face, and delay that by over 100 K.", "rev-vdW-DF2": 323.0, "r²SCAN+rVV10": 323.0, "optB88-vdW": 323.0, "RPBE": 648.0}, {"member": "Ti₅Si₃(0001)", "note": "None up to 923 K in RPBE. Perhaps lower in rev-vdW-DF2, r²SCAN+rVV10 and optB88-vdW. The precursor's carbon has no sink in the model's main runs, so any that stays shuts the face, and limits the growth by assumption. A lack of deposition by the precursor alone, or a window's upper end, is therefore no sign that it's stable. In the other limit, if its carbon can also become graphite with no barrier, which may be too easy, the precursor alone still stops up to 650 °C in rev-vdW-DF2. Other residues, or fragments that don't reach bare C, can still shut the face, so that is no sign of stability either. Near or below the simulated amounts of C*, DFT's layers rebuild the face or react, so their saturation is unsure, and a real face may go on reacting.", "rev-vdW-DF2": 323.0, "r²SCAN+rVV10": 323.0, "optB88-vdW": 323.0}], "agreement": {"margin": 25.0, "all methods but RPBE": {"on_each_member's_sign": {"agree": 4, "disagree": 0}, "on_each_pair's_order": {"agree": 4, "disagree": 0, "too_close_to_tell": 2}}, "all methods": {"on_each_member's_sign": {"agree": 4, "disagree": 0}, "on_each_pair's_order": {"agree": 4, "disagree": 0, "too_close_to_tell": 2}}, "r²SCAN+rVV10 against rev-vdW-DF2": {"on_each_member's_sign": {"agree": 4, "disagree": 0}, "on_each_pair's_order": {"agree": 4, "disagree": 0, "too_close_to_tell": 2}, "mean_difference": 18.8, "mean_absolute_difference_as_percent_of_the_mean_size": 5.3, "mean_absolute_difference_in_changes_between_members_as_percent_of_their_mean_size": 63.6}, "optB88-vdW against rev-vdW-DF2": {"on_each_member's_sign": {"agree": 4, "disagree": 0}, "on_each_pair's_order": {"agree": 4, "disagree": 0, "too_close_to_tell": 2}, "mean_difference": 18.8, "mean_absolute_difference_as_percent_of_the_mean_size": 5.3, "mean_absolute_difference_in_changes_between_members_as_percent_of_their_mean_size": 63.6}}}, {"quantity": "the lowest temperature at which the precursor by itself goes on depositing if its carbon can also become graphite with no barrier, in K", "methods_and_checks": ["Our own mean-field simulations of thermal ALD on one face of the film, every 25 °C from 50 to 650 °C, with rate constants from plane-wave DFT: rev-vdW-DF2's structures and vibrations, and each functional's single points. Doses are 10 Pa of the precursor for 2 s and 100 Pa of each co-reactant for 10 s. optB88-vdW is close kin to rev-vdW-DF2, and RPBE has no dispersion, which can give a molecule a false barrier to landing. The model has only the film's own surface and buries free carbon only where a quantity says so, so it can miss the decomposition that ends a real window. It assumes that by-products never return, so that an uphill cycle can run, that a dose of Si or B limits itself, and that just one layer of a compound film can react in a cycle, and mixes freely. It also assumes that H and a co-reactant's own species don't crowd the precursor's, though in DFT's layers they do. Many windows rest on that, so a note gives rev-vdW-DF2's value with shared crowding where it differs. Each cycle has its own list of steps, whose choice can change a carbon-bearing precursor's growth hundreds of times, and decide whether there is any. A full layer can jam, since a step's products need their whole size in it, which can give a false lack of growth. Growth can be very sensitive to those sizes: making one residue 7% smaller cut one cycle's a hundredfold, and giving fragments that differ only in H their own sizes, in place of one, moved some onsets by over 200 K, in several functionals alike. Growth counts as the film's where it's near its composition, the precursor doesn't go on depositing with its residues, and no one foreign solid stays favoured, with over one atom a nm² of its foreign elements on the face, through all the doses (in unlimited growth, the precursor's) of the last cycle, or of most of the last ones where they swing. One usually is after some dose, so a real film may be impure. Growth doesn't count as self-limited where a longer dose of the precursor, or of a co-reactant with Al or Zn, was found to raise the deposit steeply, to several layers. All four functionals put every checked deposition from a halide, a carbonyl or RuO4 too far uphill, by about half of its enthalpy's mean size, so a lack of growth, or etching, may be false even where they agree. This model missed our pass mark against published processes (70% of each outcome right, and temperatures within 50 K, better than guessing their median and 75% in order). So did an earlier version, whose cases guided its changes. It ran at its own doses, on flat faces, and is fitted to no case, but wasn't built blind to any. Growth counted, self-limited or not, at any temperature that the paper tried, unless one foreign solid stayed favoured. The figures are rev-vdW-DF2's. Its new cases are too few for a pass. Of 6 processes that grew the metal, it grew it in 3, but all of those are just old cases with one more dose. In 6 that grew an oxide or a nitride, it grew no metal, but nothing else either. For 7 precursors, its temperatures of decomposition were a mean 219 K from the published ones (42% of the absolute temperature; +162 K with its sign), or 120 K (23%; +40 K) if their carbon can become graphite, against 85 K for guessing their median. Many of the published ones are only upper bounds, and one is disputed. On the old cases, which are no test of the changes, it grew the metal in 19 of the 24 that did (RPBE in 4, and rev-vdW-DF2 in 2 if every adsorbate crowds every other), and wrongly in 3 of the 11 that didn't. It was off by 78 K (16%; +58 K) in 18 lowest reported temperatures of growth, against 47 K for guessing, and by 267 K (50%; +255 K) in 8 of decomposition, or 126 K (24%; +37 K) with graphite, against 86 K. Temperatures outside 50 to 650 °C count as those ends, and without graphite 9 of the 15 precursors didn't decompose below 650 °C. Most of the processes that grew the metal burn the ligands of Ru, Rh or Ir, and none confirms the model's growth from a chloride, or of a silicide or an aluminide. The model also missed our pass mark on published processes for Co, Cu, Ni, Pt, W and four nitrides, with no silicide or aluminide among them. They were listed beforehand, but the model was then changed after runs on closely related cycles, and a few weren't calculated. In rev-vdW-DF2 it grew the metal in 13 of 15 that did (7 if every adsorbate crowds every other, and 4 in RPBE), though two of those were only a Cu precursor's own decomposition. The count stayed at 13 until more of nitrogen's steps were added, which made it 14, but that came after these results had been seen, so the gain is no test. It grew the metal in just 2 of 12 more that had been set aside as poorer tests. It grew a conducting nitride in 2 of 10 that did, and only from 450 °C. Of 28 that gave an oxide, another nitride or nothing, it wrongly grew the conductor in 11 (4 with that crowding), and nothing in 14. With O₂ or O₃ as the only co-reactant, all 12 processes of Co, Cu, Ni and W really gave oxides, but it gave the metal in 7. It was off by a mean 122 K (23% of the absolute temperature; +89 K with its sign) in 11 lowest reported temperatures of growth, most of all on the nitrides, against 79 K for guessing their median. In 11 temperatures of decomposition, many only bounds and none on Cu or Ni, it was off by 264 K (51%; +264 K), or 135 K (26%; +84 K) with graphite, against 66 K. Those figures count as 650 °C the 2 that didn't grow below that, and the 7 that didn't decompose (1 with graphite)."], "members": [{"member": "C49-TiSi₂(021)", "note": "No temperature can be given in RPBE. With shared crowding, 498 K. Any metal from the precursor by itself grows at this compound face's rates, though it would soon cover the face, so such growth may be false. The precursor's carbon has no sink in the model's main runs, so any that stays shuts the face, and limits the growth by assumption. A lack of deposition by the precursor alone, or a window's upper end, is therefore no sign that it's stable. In the other limit, if its carbon can also become graphite with no barrier, which may be too easy, the precursor alone first goes on depositing at 200 °C in rev-vdW-DF2. Only bare C atoms and chains become graphite, so any other fragments can jam the face, and delay that by over 100 K.", "rev-vdW-DF2": 473.0, "r²SCAN+rVV10": 523.0, "optB88-vdW": 498.0}, {"member": "C54-TiSi₂(111)", "note": "No temperature can be given in r²SCAN+rVV10, optB88-vdW and RPBE. With shared crowding, none. The precursor's carbon has no sink in the model's main runs, so any that stays shuts the face, and limits the growth by assumption. A lack of deposition by the precursor alone, or a window's upper end, is therefore no sign that it's stable. In the other limit, if its carbon can also become graphite with no barrier, which may be too easy, the precursor alone first goes on depositing at 650 °C in rev-vdW-DF2. Only bare C atoms and chains become graphite, so any other fragments can jam the face, and delay that by over 100 K. Near or below the simulated amounts of O*, DFT's layers rebuild the face or react, so their saturation is unsure, and a real face may go on reacting.", "rev-vdW-DF2": 923.0}, {"member": "C54-TiSi₂(131)", "note": "Any metal from the precursor by itself grows at this compound face's rates, though it would soon cover the face, so such growth may be false. The precursor's carbon has no sink in the model's main runs, so any that stays shuts the face, and limits the growth by assumption. A lack of deposition by the precursor alone, or a window's upper end, is therefore no sign that it's stable. In the other limit, if its carbon can also become graphite with no barrier, which may be too easy, the precursor alone first goes on depositing at 300 °C in rev-vdW-DF2. Only bare C atoms and chains become graphite, so any other fragments can jam the face, and delay that by over 100 K.", "rev-vdW-DF2": 573.0, "r²SCAN+rVV10": 723.0, "optB88-vdW": 548.0, "RPBE": 523.0}, {"member": "Ti₅Si₃(0001)", "note": "No temperature can be given in rev-vdW-DF2, r²SCAN+rVV10, optB88-vdW and RPBE. The precursor's carbon has no sink in the model's main runs, so any that stays shuts the face, and limits the growth by assumption. A lack of deposition by the precursor alone, or a window's upper end, is therefore no sign that it's stable. In the other limit, if its carbon can also become graphite with no barrier, which may be too easy, the precursor alone still stops up to 650 °C in rev-vdW-DF2. Other residues, or fragments that don't reach bare C, can still shut the face, so that is no sign of stability either. Near or below the simulated amounts of C*, DFT's layers rebuild the face or react, so their saturation is unsure, and a real face may go on reacting."}], "agreement": {"margin": 25.0, "all methods but RPBE": {"on_each_member's_sign": {"agree": 2, "disagree": 0}, "on_each_pair's_order": {"agree": 1, "disagree": 0}}, "all methods": {"on_each_member's_sign": {"agree": 2, "disagree": 0}, "on_each_pair's_order": {"agree": 1, "disagree": 0}}, "r²SCAN+rVV10 against rev-vdW-DF2": {"on_each_member's_sign": {"agree": 2, "disagree": 0}, "on_each_pair's_order": {"agree": 1, "disagree": 0}, "mean_difference": 100.0, "mean_absolute_difference_as_percent_of_the_mean_size": 19.1, "mean_absolute_difference_in_changes_between_members_as_percent_of_their_mean_size": 100.0}, "optB88-vdW against rev-vdW-DF2": {"on_each_member's_sign": {"agree": 2, "disagree": 0}, "on_each_pair's_order": {"agree": 1, "disagree": 0}, "mean_difference": 0.0, "mean_absolute_difference_as_percent_of_the_mean_size": 4.8, "mean_absolute_difference_in_changes_between_members_as_percent_of_their_mean_size": 50.0}}}, {"quantity": "the width of the film's window of self-limited growth up to 400 °C, in K (25 for each temperature in it)", "methods_and_checks": ["Our own mean-field simulations of thermal ALD on one face of the film, every 25 °C from 50 to 650 °C, with rate constants from plane-wave DFT: rev-vdW-DF2's structures and vibrations, and each functional's single points. Doses are 10 Pa of the precursor for 2 s and 100 Pa of each co-reactant for 10 s. optB88-vdW is close kin to rev-vdW-DF2, and RPBE has no dispersion, which can give a molecule a false barrier to landing. The model has only the film's own surface and buries free carbon only where a quantity says so, so it can miss the decomposition that ends a real window. It assumes that by-products never return, so that an uphill cycle can run, that a dose of Si or B limits itself, and that just one layer of a compound film can react in a cycle, and mixes freely. It also assumes that H and a co-reactant's own species don't crowd the precursor's, though in DFT's layers they do. Many windows rest on that, so a note gives rev-vdW-DF2's value with shared crowding where it differs. Each cycle has its own list of steps, whose choice can change a carbon-bearing precursor's growth hundreds of times, and decide whether there is any. A full layer can jam, since a step's products need their whole size in it, which can give a false lack of growth. Growth can be very sensitive to those sizes: making one residue 7% smaller cut one cycle's a hundredfold, and giving fragments that differ only in H their own sizes, in place of one, moved some onsets by over 200 K, in several functionals alike. Growth counts as the film's where it's near its composition, the precursor doesn't go on depositing with its residues, and no one foreign solid stays favoured, with over one atom a nm² of its foreign elements on the face, through all the doses (in unlimited growth, the precursor's) of the last cycle, or of most of the last ones where they swing. One usually is after some dose, so a real film may be impure. Growth doesn't count as self-limited where a longer dose of the precursor, or of a co-reactant with Al or Zn, was found to raise the deposit steeply, to several layers. All four functionals put every checked deposition from a halide, a carbonyl or RuO4 too far uphill, by about half of its enthalpy's mean size, so a lack of growth, or etching, may be false even where they agree. This model missed our pass mark against published processes (70% of each outcome right, and temperatures within 50 K, better than guessing their median and 75% in order). So did an earlier version, whose cases guided its changes. It ran at its own doses, on flat faces, and is fitted to no case, but wasn't built blind to any. Growth counted, self-limited or not, at any temperature that the paper tried, unless one foreign solid stayed favoured. The figures are rev-vdW-DF2's. Its new cases are too few for a pass. Of 6 processes that grew the metal, it grew it in 3, but all of those are just old cases with one more dose. In 6 that grew an oxide or a nitride, it grew no metal, but nothing else either. For 7 precursors, its temperatures of decomposition were a mean 219 K from the published ones (42% of the absolute temperature; +162 K with its sign), or 120 K (23%; +40 K) if their carbon can become graphite, against 85 K for guessing their median. Many of the published ones are only upper bounds, and one is disputed. On the old cases, which are no test of the changes, it grew the metal in 19 of the 24 that did (RPBE in 4, and rev-vdW-DF2 in 2 if every adsorbate crowds every other), and wrongly in 3 of the 11 that didn't. It was off by 78 K (16%; +58 K) in 18 lowest reported temperatures of growth, against 47 K for guessing, and by 267 K (50%; +255 K) in 8 of decomposition, or 126 K (24%; +37 K) with graphite, against 86 K. Temperatures outside 50 to 650 °C count as those ends, and without graphite 9 of the 15 precursors didn't decompose below 650 °C. Most of the processes that grew the metal burn the ligands of Ru, Rh or Ir, and none confirms the model's growth from a chloride, or of a silicide or an aluminide. The model also missed our pass mark on published processes for Co, Cu, Ni, Pt, W and four nitrides, with no silicide or aluminide among them. They were listed beforehand, but the model was then changed after runs on closely related cycles, and a few weren't calculated. In rev-vdW-DF2 it grew the metal in 13 of 15 that did (7 if every adsorbate crowds every other, and 4 in RPBE), though two of those were only a Cu precursor's own decomposition. The count stayed at 13 until more of nitrogen's steps were added, which made it 14, but that came after these results had been seen, so the gain is no test. It grew the metal in just 2 of 12 more that had been set aside as poorer tests. It grew a conducting nitride in 2 of 10 that did, and only from 450 °C. Of 28 that gave an oxide, another nitride or nothing, it wrongly grew the conductor in 11 (4 with that crowding), and nothing in 14. With O₂ or O₃ as the only co-reactant, all 12 processes of Co, Cu, Ni and W really gave oxides, but it gave the metal in 7. It was off by a mean 122 K (23% of the absolute temperature; +89 K with its sign) in 11 lowest reported temperatures of growth, most of all on the nitrides, against 79 K for guessing their median. In 11 temperatures of decomposition, many only bounds and none on Cu or Ni, it was off by 264 K (51%; +264 K), or 135 K (26%; +84 K) with graphite, against 66 K. Those figures count as 650 °C the 2 that didn't grow below that, and the 7 that didn't decompose (1 with graphite)."], "members": [{"member": "C49-TiSi₂(021)", "note": "Any metal from the precursor by itself grows at this compound face's rates, though it would soon cover the face, so such growth may be false. The precursor's carbon has no sink in the model's main runs, so any that stays shuts the face, and limits the growth by assumption. A lack of deposition by the precursor alone, or a window's upper end, is therefore no sign that it's stable. In the other limit, if its carbon can also become graphite with no barrier, which may be too easy, the precursor alone first goes on depositing at 200 °C in rev-vdW-DF2. Only bare C atoms and chains become graphite, so any other fragments can jam the face, and delay that by over 100 K.", "rev-vdW-DF2": 0.0, "r²SCAN+rVV10": 0.0, "optB88-vdW": 0.0, "RPBE": 0.0}, {"member": "C54-TiSi₂(111)", "note": "The precursor's carbon has no sink in the model's main runs, so any that stays shuts the face, and limits the growth by assumption. A lack of deposition by the precursor alone, or a window's upper end, is therefore no sign that it's stable. In the other limit, if its carbon can also become graphite with no barrier, which may be too easy, the precursor alone first goes on depositing at 650 °C in rev-vdW-DF2. Only bare C atoms and chains become graphite, so any other fragments can jam the face, and delay that by over 100 K. Near or below the simulated amounts of O* and Si*, DFT's layers rebuild the face or react, so their saturation is unsure, and a real face may go on reacting.", "rev-vdW-DF2": 0.0, "r²SCAN+rVV10": 0.0, "optB88-vdW": 0.0, "RPBE": 0.0}, {"member": "C54-TiSi₂(131)", "note": "Any metal from the precursor by itself grows at this compound face's rates, though it would soon cover the face, so such growth may be false. The precursor's carbon has no sink in the model's main runs, so any that stays shuts the face, and limits the growth by assumption. A lack of deposition by the precursor alone, or a window's upper end, is therefore no sign that it's stable. In the other limit, if its carbon can also become graphite with no barrier, which may be too easy, the precursor alone first goes on depositing at 300 °C in rev-vdW-DF2. Only bare C atoms and chains become graphite, so any other fragments can jam the face, and delay that by over 100 K. Near or below the simulated amounts of Si*, DFT's layers rebuild the face or react, so their saturation is unsure, and a real face may go on reacting.", "rev-vdW-DF2": 0.0, "r²SCAN+rVV10": 0.0, "optB88-vdW": 0.0, "RPBE": 0.0}, {"member": "Ti₅Si₃(0001)", "note": "The precursor's carbon has no sink in the model's main runs, so any that stays shuts the face, and limits the growth by assumption. A lack of deposition by the precursor alone, or a window's upper end, is therefore no sign that it's stable. In the other limit, if its carbon can also become graphite with no barrier, which may be too easy, the precursor alone still stops up to 650 °C in rev-vdW-DF2. Other residues, or fragments that don't reach bare C, can still shut the face, so that is no sign of stability either. Near or below the simulated amounts of C*, DFT's layers rebuild the face or react, so their saturation is unsure, and a real face may go on reacting.", "rev-vdW-DF2": 0.0, "r²SCAN+rVV10": 0.0, "optB88-vdW": 0.0, "RPBE": 0.0}], "agreement": {"margin": 25.0, "all methods but RPBE": {"on_each_member's_sign": {"agree": 0, "disagree": 0, "too_close_to_tell": 4}, "on_each_pair's_order": {"agree": 0, "disagree": 0, "too_close_to_tell": 6}}, "all methods": {"on_each_member's_sign": {"agree": 0, "disagree": 0, "too_close_to_tell": 4}, "on_each_pair's_order": {"agree": 0, "disagree": 0, "too_close_to_tell": 6}}, "r²SCAN+rVV10 against rev-vdW-DF2": {"on_each_member's_sign": {"agree": 0, "disagree": 0, "too_close_to_tell": 4}, "on_each_pair's_order": {"agree": 0, "disagree": 0, "too_close_to_tell": 6}, "mean_difference": 0.0, "mean_absolute_difference_as_percent_of_the_mean_size": null, "mean_absolute_difference_in_changes_between_members_as_percent_of_their_mean_size": null}, "optB88-vdW against rev-vdW-DF2": {"on_each_member's_sign": {"agree": 0, "disagree": 0, "too_close_to_tell": 4}, "on_each_pair's_order": {"agree": 0, "disagree": 0, "too_close_to_tell": 6}, "mean_difference": 0.0, "mean_absolute_difference_as_percent_of_the_mean_size": null, "mean_absolute_difference_in_changes_between_members_as_percent_of_their_mean_size": null}, "RPBE against rev-vdW-DF2": {"on_each_member's_sign": {"agree": 0, "disagree": 0, "too_close_to_tell": 4}, "on_each_pair's_order": {"agree": 0, "disagree": 0, "too_close_to_tell": 6}, "mean_difference": 0.0, "mean_absolute_difference_as_percent_of_the_mean_size": null, "mean_absolute_difference_in_changes_between_members_as_percent_of_their_mean_size": null}}}]}